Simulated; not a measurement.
{"material": "amorphous Si₄₈Al₄₃Sc₉ oxide", "family": "silicate, aluminate and oxynitride glasses", "design": {"Al": 43, "Mg": 0, "Sr": 0, "La": 0, "Y": 0, "Sc": 9, "Ta": 0, "Ti": 0, "nitrogen": 0}, "nominal_atomic_percent": {"Si": 17.52, "Al": 15.69, "Sc": 3.29, "O": 63.5}, "method": "One small cell of this glass, which a learned potential quenched from the melt. r²SCAN in the DFT code relaxed the atoms without spin, in a cell whose volume the potential had set, and HSE06 was run on the result. A gap lies between a cell's highest filled and lowest empty levels at Γ, so tail and defect states count. The formation energy is from the elements' crystals and O₂ and N₂ molecules, with no correction. The quench is many orders of magnitude faster than any real melt's, and the glass has no hydrogen or pores, so a deposited film may be denser or lighter. This composition may crystallise or unmix when it is really melted.", "check_against_measurements": "None of these values has been checked against measurements.", "atoms_in_the_cell": {"Al": 12, "O": 49, "Sc": 2, "Si": 14}, "shows_crystalline_order": false, "formation_energy_ev_per_atom": -3.02, "r2scan_gap_ev": 4.842, "hse06_gap_ev": 6.035, "relaxation": {"converged": true, "steps": 9, "energy_change_ev": -0.065, "largest_force_left_ev_per_angstrom": 0.018}, "structure_from_the_learned_potential": {"cubic_cell_side_angstrom": 10.112, "positions_angstrom": {"Al": [[6.787, 9.628, 0.379], [0.144, 2.112, 0.897], [4.35, 4.409, 5.334], [4.9, 6.572, 7.498], [6.087, 7.972, 2.477], [9.738, 6.478, 9.637], [9.719, 9.511, 0.315], [3.216, 7.278, 5.582], [5.36, 4.02, 8.532], [8.611, 0.213, 3.132], [8.755, 6.349, 4.145], [3.385, 5.936, 2.801]], "O": [[6.216, 7.874, 0.644], [5.048, 6.332, 2.467], [0.515, 0.478, 9.4], [1.514, 2.929, 0.324], [5.417, 5.684, 9.267], [9.63, 0.568, 1.674], [0.165, 2.919, 5.097], [8.228, 9.281, 9.664], [1.043, 1.847, 7.28], [3.352, 5.782, 4.601], [7.354, 9.344, 2.364], [9.444, 3.788, 7.579], [6.357, 1.308, 0.861], [4.59, 2.681, 9.361], [4.683, 0.558, 6.108], [5.534, 0.026, 9.106], [1.954, 8.234, 4.954], [3.812, 0.704, 0.949], [0.215, 7.871, 0.593], [5.718, 4.482, 4.277], [9.925, 6.8, 2.978], [1.673, 4.45, 6.777], [10.063, 9.471, 6.967], [8.061, 6.228, 9.681], [3.021, 6.658, 7.303], [2.93, 4.576, 1.834], [4.9, 4.843, 6.977], [4.828, 7.758, 6.102], [2.098, 9.864, 2.769], [8.632, 1.37, 7.833], [7.161, 6.707, 3.392], [9.896, 9.662, 4.334], [4.151, 1.219, 3.541], [8.149, 1.895, 3.636], [0.679, 5.511, 0.774], [9.081, 7.347, 5.519], [2.331, 7.154, 2.17], [6.811, 4.439, 1.856], [6.955, 3.434, 8.339], [8.574, 4.613, 4.196], [2.623, 4.984, 9.239], [9.764, 3.13, 2.336], [8.829, 2.735, 10.05], [3.575, 2.904, 5.449], [0.569, 6.387, 8.239], [6.253, 7.614, 8.131], [2.162, 0.71, 5.165], [7.617, 9.527, 5.804], [4.635, 8.913, 2.678]], "Sc": [[5.925, 9.406, 6.92], [7.587, 2.737, 1.627]], "Si": [[3.698, 1.35, 5.125], [9.234, 3.19, 3.887], [6.235, 5.335, 3.047], [8.412, 2.869, 8.444], [3.71, 0.084, 2.463], [6.587, 6.828, 9.537], [0.575, 3.261, 6.639], [9.09, 8.916, 5.774], [0.03, 0.714, 7.863], [4.944, 1.272, 10.023], [0.828, 6.879, 1.799], [1.912, 5.604, 7.903], [1.548, 9.627, 4.296], [2.015, 4.413, 0.545]]}}, "structure_relaxed_by_dft": {"cubic_cell_side_angstrom": 10.112, "positions_angstrom": {"Al": [[6.786, 9.65, 0.35], [0.135, 2.165, 0.986], [4.367, 4.407, 5.316], [4.928, 6.566, 7.478], [6.101, 7.982, 2.459], [9.733, 6.47, 9.642], [9.717, 9.518, 0.331], [3.206, 7.27, 5.579], [5.37, 4.016, 8.529], [8.592, 0.224, 3.148], [8.754, 6.334, 4.174], [3.393, 5.942, 2.78]], "O": [[6.215, 7.892, 0.619], [5.061, 6.343, 2.445], [0.571, 0.386, 9.387], [1.516, 2.912, 0.354], [5.42, 5.695, 9.241], [9.616, 0.596, 1.681], [0.132, 2.904, 5.142], [8.237, 9.305, 9.661], [1.047, 1.846, 7.317], [3.375, 5.784, 4.587], [7.377, 9.334, 2.362], [9.451, 3.788, 7.641], [6.335, 1.307, 0.868], [4.569, 2.69, 9.352], [4.699, 0.553, 6.048], [5.539, 0.053, 9.079], [1.954, 8.231, 4.938], [3.795, 0.696, 0.917], [0.168, 7.854, 0.639], [5.701, 4.452, 4.218], [9.939, 6.736, 3.006], [1.641, 4.459, 6.775], [10.059, 9.471, 6.951], [8.053, 6.231, 9.663], [3.028, 6.635, 7.298], [2.958, 4.568, 1.817], [4.946, 4.836, 6.953], [4.821, 7.757, 6.092], [2.102, 9.842, 2.76], [8.662, 1.36, 7.882], [7.165, 6.707, 3.4], [9.902, 9.659, 4.322], [4.122, 1.243, 3.504], [8.133, 1.907, 3.639], [0.678, 5.498, 0.767], [9.079, 7.354, 5.535], [2.316, 7.14, 2.161], [6.833, 4.468, 1.826], [6.959, 3.393, 8.395], [8.541, 4.605, 4.266], [2.596, 4.958, 9.229], [9.763, 3.187, 2.392], [8.834, 2.736, 10.104], [3.588, 2.907, 5.452], [0.574, 6.418, 8.246], [6.271, 7.625, 8.101], [2.172, 0.712, 5.147], [7.616, 9.549, 5.752], [4.659, 8.943, 2.676]], "Sc": [[5.907, 9.425, 6.881], [7.551, 2.741, 1.638]], "Si": [[3.693, 1.365, 5.085], [9.212, 3.19, 3.931], [6.241, 5.348, 3.033], [8.423, 2.849, 8.494], [3.707, 0.094, 2.436], [6.586, 6.848, 9.513], [0.56, 3.251, 6.679], [9.09, 8.928, 5.76], [0.052, 0.69, 7.886], [4.935, 1.28, 10.008], [0.815, 6.853, 1.808], [1.9, 5.607, 7.904], [1.548, 9.626, 4.284], [2.025, 4.397, 0.544]]}}, "run_times": ["a learned potential's quench at 7 K/ps in LAMMPS, 4 melts to a run, 4 runs (400 atoms): 2,772 to 3,060 s each on 4 vCPUs (AMD EPYC, Intel Xeon).", "a learned potential's quench of 6 small cells in LAMMPS (82 atoms): 163 s on 4 vCPUs (AMD EPYC).", "r²SCAN relaxation, 6 runs (77 to 82 atoms): 18 to 94 s each on 16 vCPUs (AMD EPYC, Intel Xeon).", "r²SCAN single point, 6 runs (77 to 82 atoms): 5 to 11 s each on 16 vCPUs (AMD EPYC, Intel Xeon).", "HSE06 single point, 6 runs (77 to 82 atoms): 12 to 25 s each on 16 vCPUs (AMD EPYC, Intel Xeon)."]}